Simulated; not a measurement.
{"formula": "SrLa3V4O16", "space_group": "P-4m2", "property": "Bader charges", "method": {"name": "r²SCAN, with Bader's analysis of the density", "program": "our DFT code", "known_error": "In our tests on over 100 crystals, our DFT code's and VASP's mean charges of an element differed by 0.01 e in the median, and by about 0.3 e at most, in perchlorates, where our DFT code's match a calculation with all the electrons."}, "notes": ["Sites are numbered by element in the order of the structure's list, and are given only where an element's atoms differ by 0.05 e or more.", "A Bader charge is not an oxidation state: in a salt it's usually smaller, and in an alloy it also counts how the atoms share the space.", "Our own script averages the atoms' charges, and gives any maximum of the density on a bond between two like atoms of a non-metal or metalloid to those atoms.", "Electrons between the atoms, as in an electride, count as an atom's unless the density has a maximum there.", "The remaining notes are on the crystal's structure and ground state.", "Without a U, r²SCAN can turn an insulating oxide or halide with moments into a metal.", "r²SCAN can give a metal moments that are too large, or that the real one lacks, and can choose the wrong order."], "caution": "The crystal's structure or ground state is in some doubt; see the notes after the results.", "values": {"mean_charges_e": {"Sr": 1.67, "La": 2.26, "V": 2.26, "O": -1.09}, "charges_of_unlike_sites_e": {"O1": -1.06, "O2": -1.07, "O3": -1.12, "O4": -1.12}, "mean_basin_volumes_Å3": {"Sr": 16.0, "La": 18.0, "V": 7.6, "O": 16.8}}, "structure": {"cell": {"a": 7.488, "c": 6.569}, "sites": [["Sr", "1a", 0, 0, 0], ["La", "1c", 0.5, 0.5, 0.5], ["La", "2g", 0, 0.5, 0.2433], ["V", "1b", 0.5, 0.5, 0], ["V", "1d", 0, 0, 0.5], ["V", "2g", 0, 0.5, 0.7439], ["O", "4j", 0.1808, 0, 0.6589], ["O", "4j", 0.3257, 0, 0.0909], ["O", "4k", 0.1778, 0.5, 0.5774], ["O", "4k", 0.3234, 0.5, 0.1651]], "relaxed_in": "r²SCAN", "starting_structure": "a guess, made by putting other elements into another crystal's structure, and relaxing or resizing it with learned potentials"}, "ground_state": {"method": "r²SCAN", "program": "our DFT code", "energy_above_hull_meV_per_atom": 65, "magnetic_order": "ferromagnetic", "kind_of_order_is_decided_in_this_method": false}, "notes_on_the_results": {"notes": ["The remaining notes are on the crystal's structure and ground state.", "The magnetic order is undecided, since a rougher run with opposed spins, which are slight within the atomic spheres, ended near or below parallel spins and wasn't followed up.", "The ground state's Fermi level lies about 0.1 eV below a gap of about 3.4 eV, with 1 hole between them for every 24 atoms. A functional without exact exchange, or a high symmetry, can spread out a carrier that the real crystal traps."]}, "run_times": {"this_property": ["Our DFT code, r²SCAN single point with Bader charges (24 atoms, 250 k-points, spin-polarised): 73 s on 16 vCPUs (AMD EPYC)."]}}